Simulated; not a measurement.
{"formula": "Ba4HfRu3O12", "space_group": "R-3m", "property": "magnetic ground state among collinear orders", "method": {"name": "r²SCAN", "program": "dft", "known_error": "On insulators without a U in our tests, it told rightly whether a magnet has a net moment or is an antiferromagnet in 124 of 135, missed measured ordered moments by 0.4 μB on average, and gave an order to 9 of 22 that really have none. Its competing phases and elements may have used one too. Put on one zero, their energies agreed within 0.13 meV per atom in nine of ten, but about one magnetic run in fifty ended in another state."}, "notes": ["The moments are spins alone, and a site's is that within a sphere whose radius is about 0.4 of its atom's shortest bond. That holds only a third to three quarters of a 4d or 5d ion's spin.", "A label such as Ru2 counts that element's sites, in the structure's order.", "The values with spin–orbit coupling rest on a further run, with no atom moved and the spins started along c. All the others leave it out.", "The magnetic orders were compared without spin–orbit coupling, which is strong on Ru, and can change which is lowest."], "caution": "Some of these results are doubtful; see the notes after them.", "structure": {"cell": {"a": 5.8, "c": 28.844}, "sites": [["Ba", "6c", 0, 0, 0.1288], ["Ba", "6c", 0, 0, 0.2867], ["Hf", "3a", 0, 0, 0], ["Ru", "3b", 0, 0, 0.5], ["Ru", "6c", 0, 0, 0.4125], ["O", "18h", 0.1553, 0.8447, 0.4555], ["O", "18h", 0.1641, 0.8359, 0.6259]], "relaxed_in": "r²SCAN", "starting_structure": "a guess, made by putting other elements into another crystal's structure, and relaxing or resizing it with learned potentials"}, "values": {"magnetic_order": "antiferromagnetic", "kind_of_order_is_decided_in_this_method": false, "net_moment_μB_per_formula_unit": 0.0, "site_moments_μB": {"Ru2": [1.12, -1.12], "O1": [0.1, -0.1], "O2": [0.07, -0.07]}, "with_spin_orbit": {"sizes_of_spin_moments_μB": {"Ru": {"from": 0.0, "to": 1.12}}}, "without_it_on_the_same_k_points": {"sizes_of_spin_moments_μB": {"Ru": {"from": 0.0, "to": 1.12}}}, "list_of_orders": [{"order": "the ground state's order (spins opposed in all of the Ru2–Ru2 pairs at 5.02 Å and 1/3 at 5.66 Å)", "energy_meV_per_magnetic_atom": -38}, {"order": "spins opposed in all of the Ru2–Ru2 pairs at 5.02 Å and all at 5.66 Å", "energy_meV_per_magnetic_atom": -31}, {"order": "spins opposed in none of the Ru2–Ru2 pairs at 5.02 Å and 2/3 at 5.66 Å", "energy_meV_per_magnetic_atom": -2.4}, {"order": "parallel spins", "energy_meV_per_magnetic_atom": 0}]}, "ground_state": {"method": "r²SCAN", "program": "dft", "energy_above_hull_meV_per_atom": 0}, "notes_on_the_results": {"notes": ["By their coarse meshes of k-points, the list's energies can be several meV off.", "The magnetic order is undecided, since the states that were compared may fill their orbitals differently. The values are for the one that ends lowest. Spins are opposed in all of the Ru2–Ru2 pairs at 5.05 Å and in 1/3 at 5.66 Å. The spins form alternating (102) layers, 1.6 Å apart.", "This is the lowest state found from 13 collinear starts. The list's distances and energies, per magnetic atom, are from rougher runs with fewer k-points, on the structure relaxed from parallel spins. With the two compared states relaxed and with the full k-points, this state lies 42 meV per magnetic atom below parallel spins. The list leaves out further states, from +7.6 up. In the list, the state at 0 is a metal. The atoms that count as magnetic here are 2/3 of the Ru.", "This order drops a symmetry axis through the Ru ions, whose partly filled d level can then take a filling of its orbitals that parallel spins may have missed. So its difference from parallel spins may not be a coupling of the spins, and the order is in doubt.", "Without a U, the gap in r²SCAN of a compound with moments on an open d shell can be several times too narrow."]}}